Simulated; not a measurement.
{"series": "Local modes of Mg_Zn–H_i(+1) across hosts", "what_changes": "the host", "about": "These values are gathered from the members' own records, and the series may have further members that aren't given here. A pair of members is compared in the methods that have both. The methods disagree on it if two put it in opposite orders, each by more than any stated margin, and it's otherwise too close to tell if one is within that margin. Signs are counted likewise. A percentage is null where the mean size is within the margin. Agreement between methods doesn't show that they're right.", "quantities": [{"quantity": "the harmonic wavenumber of the highest local vibrational mode of the defect's light atoms and their neighbours, in cm⁻¹", "methods_and_checks": ["Plane-wave PAW DFT in VASP, by finite displacements, in cells of 64 to 224 sites. Each method relaxes the defect itself, on one fixed lattice. A mode counts as local only outside the host's phonon bands, so a defect with none may still vibrate faster than one whose mode lies in a gap between them. Another method's value is for the mode that is highest in r²SCAN, though it may not be that method's own highest. It's r²SCAN's value times their ratio, which may be from a smaller cell or fewer k-points. A small v is a vacancy. For modes of H, r²SCAN passed a check against 43 measured lines, mostly stretches, in Si, Ge, III–V and II–VI compounds and oxides. Taking the anharmonic fundamental where one is given, it was 3.3% off on average and 12% at worst, and its changes between defects in one host were 15% off, with the right sign in all 61 that were over 3%. Ten of those stretches have only a harmonic value, which was 5% too high on average. With the same anharmonic shifts, HSE06 was about 4% off (mostly too high), PBEsol 6% (mostly too low) and RPBE 3%."], "members": [{"member": "crystalline InGaZnO₄, with Ga and Zn ordered in rows", "note": "In r²SCAN it lies 423% above the host's phonon bands. The light atom with the largest share is H (95%), which is nearest to O at 0.97 Å.", "r²SCAN": 3644.0, "HSE06": 3726.0, "PBEsol": 3382.0, "RPBE": 3531.0}, {"member": "wurtzite ZnO", "note": "In r²SCAN it lies 533% above the host's phonon bands. The light atom with the largest share is H (94%), which is nearest to O at 0.97 Å.", "r²SCAN": 3692.0, "HSE06": 3825.0, "PBEsol": 3534.0, "RPBE": 3616.0}], "agreement": {"margin": 10.0, "all methods": {"on_each_member's_sign": {"agree": 2, "disagree": 0}, "on_each_pair's_order": {"agree": 1, "disagree": 0}}, "HSE06 against r²SCAN": {"on_each_member's_sign": {"agree": 2, "disagree": 0}, "on_each_pair's_order": {"agree": 1, "disagree": 0}, "mean_difference": 108.0, "mean_absolute_difference_as_percent_of_the_mean_size": 2.9, "mean_absolute_difference_in_changes_between_members_as_percent_of_their_mean_size": 106.2}, "PBEsol against r²SCAN": {"on_each_member's_sign": {"agree": 2, "disagree": 0}, "on_each_pair's_order": {"agree": 1, "disagree": 0}, "mean_difference": -210.0, "mean_absolute_difference_as_percent_of_the_mean_size": 5.7, "mean_absolute_difference_in_changes_between_members_as_percent_of_their_mean_size": 216.7}, "RPBE against r²SCAN": {"on_each_member's_sign": {"agree": 2, "disagree": 0}, "on_each_pair's_order": {"agree": 1, "disagree": 0}, "mean_difference": -94.5, "mean_absolute_difference_as_percent_of_the_mean_size": 2.6, "mean_absolute_difference_in_changes_between_members_as_percent_of_their_mean_size": 77.1}}}]}